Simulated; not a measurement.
{"reaction": "Co(acac)2 + BCl3 → Co(acac)Cl + BCl2OC(CH3)(CHC(CH3)(O))", "what": "Exchange of ligands in the gas: acac on Co changes places with Cl on the B of BCl3.", "abbreviations": {"acac": "acetylacetonate, C5H7O2"}, "about": "One reaction of two uncharged molecules in the gas. The first is a precursor for atomic layer or chemical vapour deposition, a fragment of one or the product of its earlier exchanges, and the other a co-reactant, etchant, by-product or radical that it may meet. Such reactions run where doses overlap, and are only analogues of those on a surface. The reaction was listed by rule, so the same pair may react faster in another way, and its molecules may never have been made. Each is taken as a monomer, though some, such as BH3 and many of Al's, dimerise. Formulas show which atoms are joined, and no multiple bonds.", "method": {"program": "PySCF 2.15.1, in Gaussian basis sets with density fitting. Elements beyond Kr have scalar-relativistic core potentials, and lighter ones no relativity.", "search": "The learned potential OrbMol-v2 searched each molecule's shapes, conformers and spins. It sought the path from random guesses with the bonds half made, and by drawing the free molecules together, and followed each saddle down on both sides. Isomers of one complex are taken to interconvert freely.", "structures": "The lowest few forms of each molecule and the lowest path's saddles were relaxed in ωB97X-D3(BJ), in def2-TZVP with def2-SVP on C and H. So were that path's intermediates, and the reactants' complex and the deepest one where the potential binds them by over 34 kJ/mol, in one whole spin. That functional also gave the harmonic vibrations (by finite differences), the dipoles, the Mayer bond orders and the Hirshfeld charges, whose free atoms are spherical, spin-restricted Hartree–Fock ones.", "energies": "Single points on those structures in def2-TZVPD, with no counterpoise correction. ωB97M-V is the main method, and each molecule has the spin that is lowest in it. Open shells are unrestricted, and so is a singlet saddle, pair's complex or molecule with a partly filled d shell, where ωB97X-D3(BJ) finds that lower. Those states were tested for stability only in that functional, from which the others start. The d⁰ molecules of Cr, Ru and Os were tested too, unless a doubt says otherwise, but are taken as open shells only where all four functionals prefer that by 8 kJ/mol or more, since exact exchange favours it. Other singlet molecules are restricted and untested. r²SCAN has no exact exchange, and usually puts barriers too low. Spin–orbit coupling is left out, but for the levels of free O, OH and halogen atoms, which are from separate first-order PBE0 runs in our DFT code.", "thermal_terms": "Ideal gases at 1 bar, of rigid rotors with unscaled harmonic vibrations, each in one conformer. The entropy of modes under about 100 cm⁻¹ is damped by Grimme's formula. All the methods share these terms.", "rates": "Transition-state theory from the free reactants over each saddle, with Eckart's tunnelling. That is in series with their meeting, as hard spheres 5 Å across, and with the products' parting, by detailed balance with such a meeting (or for a single product, with its falling apart at kT/h). They're forward rates, in the limit of high pressure, with any complex in a steady state. An error of 10 kJ/mol changes one eightfold at 300 °C. The shared entropies' error can be tenfold too, and isn't in the spread."}, "known_errors": ["Against measurements on small molecules, ωB97M-V missed three of our five marks. Its reaction enthalpies are off by 7 kJ/mol on average (8%) in 27 cases with no transition metal, which passed, and by 20 (24%) in 14 with one, which missed. Its 16 rates of abstraction are off threefold on average, which passed. Its 12 other rates are off twentyfold, and their changes between like cases by 106%, which missed. The worst are its only two of transition metals: Ti(NMe2)4 with NH3 is ten million times too slow, for no known reason, and Fe(CO)4 with H2, which changes spin, 20,000 times too fast. Its 20 activation energies are off by 7 kJ/mol (42%), which missed. In that order CCSD(T), which lacks that Ti case, is off by 6%, 16%, elevenfold, eightfold and 21%. Four more cases have no calculated rate. Nearly all the rates are of silanes and germanes, and none is of Mo, W, Ru, Rh or Ir, nor of an exchange between centres, a silylation, an addition to an oxo or a transfer of O.", "In 47 random cases with a rate, most of them small, a separate search from other random starts gave one over ten times higher in 1 (2%), by 300,000 times, and over ten times lower in 2.", "DFT refines only the potential's lowest saddle for a stage, unless that fails. "], "molecules": {"Co(acac)2": {"spin": "quartet", "reacting_bonds": ["Co–O 1.95 Å, order 0.48; summed over that group's 2 donor atoms, 0.97"], "charges_e": ["Co +0.43"], "dipole_D": 0.01, "symmetry_number": 4}, "BCl3": {"spin": "singlet", "reacting_bonds": ["B–Cl 1.74 Å, order 1.33"], "charges_e": ["B +0.16"], "dipole_D": 0.0, "symmetry_number": 6}, "Co(acac)Cl": {"spin": "quartet", "reacting_bonds": ["Co–Cl 2.14 Å, order 1.01"], "charges_e": ["Co +0.42"], "dipole_D": 6.41, "symmetry_number": 2}, "BCl2OC(CH3)(CHC(CH3)(O))": {"spin": "singlet", "reacting_bonds": ["B–O 1.50 Å, order 0.91; summed over that group's 2 donor atoms, 1.82"], "charges_e": ["B +0.14"], "dipole_D": 7.62, "symmetry_number": 1}}, "reaction_enthalpy_at_298_K_kJ_mol": {"ωB97M-V": -62.7, "PW6B95-D3(BJ)": -57.3, "PBE0-D3(BJ)": -59.3, "r²SCAN-D4": -56.7, "range": "6.0 kJ/mol, 10% of their mean size", "signs": "agree"}, "of_which_zero_point_kJ_mol": 4.7, "reaction_entropy_at_298_K_J_mol_K": 12.8, "ωB97M-V_reaction_free_energy_at_1_bar_kJ_mol": {"100 °C": -67.5, "200 °C": -68.9, "300 °C": -70.2, "400 °C": -71.6}, "paths": [{"whole_spin": "quartet", "tries": 200, "path": "The lowest found. A lower one may exist.", "stages": [{"imaginary_mode_cm-1": "33i", "enthalpy_over_the_free_reactants_at_298_K_kJ_mol": {"ωB97M-V": -30.6, "PW6B95-D3(BJ)": -26.8, "PBE0-D3(BJ)": -24.6, "r²SCAN-D4": -26.8, "range": "6.0 kJ/mol, 22% of their mean size", "signs": "agree"}, "of_which_zero_point_kJ_mol": 2.5, "entropy_at_298_K_J_mol_K": -165.5, "parting": ["Co–O 1.96 Å, order 0.49; summed over that group's 2 donor atoms, 0.91", "B–Cl 1.75 Å, order 1.26"], "forming": ["Co–Cl 3.12 Å, order 0.07", "B–O 2.49 Å, order 0.09"], "charge_on_the_first_reactants_atoms_e": 0.01, "spin_on_them": 2.99, "structure_Å": "Co 0.00 0.00 0.00; C 3.58 -2.18 0.63; H 3.13 -3.14 0.90; H 3.89 -1.68 1.57; H 4.46 -2.35 0.00; C 2.54 -1.33 -0.05; O 1.50 -1.09 0.63; C 2.78 -0.87 -1.37; H 3.73 -1.15 -1.82; C 1.92 -0.08 -2.15; C 2.35 0.30 -3.54; H 3.38 -0.01 -3.75; H 2.25 1.38 -3.68; H 1.68 -0.19 -4.27; O 0.76 0.35 -1.78; C -1.66 2.90 2.57; H -2.64 2.99 3.05; H -0.87 2.92 3.33; H -1.50 3.77 1.91; C -1.52 1.65 1.74; O -0.38 1.47 1.22; C -2.63 0.79 1.60; H -3.55 1.08 2.12; C -2.67 -0.42 0.88; C -3.94 -1.24 0.87; H -4.28 -1.33 -0.18; H -4.73 -0.79 1.48; H -3.71 -2.25 1.23; O -1.70 -0.92 0.22; Cl -0.84 1.32 -4.43; B -0.69 2.06 -2.86; Cl -1.95 1.78 -1.67; Cl 0.45 3.36 -2.60"}, {"saddle_between": "an intermediate with both the old and the new bonds and the products' complex, by descents on the potential, whose saddle is like this one", "imaginary_mode_cm-1": "45i", "enthalpy_over_the_free_reactants_at_298_K_kJ_mol": {"ωB97M-V": -38.4, "PW6B95-D3(BJ)": -30.1, "PBE0-D3(BJ)": -28.9, "r²SCAN-D4": -26.1, "range": "12.3 kJ/mol, 40% of their mean size", "signs": "agree"}, "of_which_zero_point_kJ_mol": 2.8, "entropy_at_298_K_J_mol_K": -154.9, "parting": ["Co–O 2.03 Å, order 0.28", "B–Cl 2.81 Å, order 0.20"], "forming": ["Co–Cl 2.23 Å, order 0.74", "B–O 1.37 Å, order 1.26"], "charge_on_the_first_reactants_atoms_e": 0.27, "spin_on_them": 2.91, "structure_Å": "Co 0.00 0.00 0.00; C -0.47 4.03 -1.16; H 0.23 4.05 -2.01; H -1.36 4.63 -1.41; H 0.04 4.47 -0.29; C -0.82 2.59 -0.85; O 0.18 1.85 -0.57; C -2.16 2.18 -0.90; H -2.91 2.94 -1.15; C -2.63 0.87 -0.66; C -4.10 0.58 -0.79; H -4.25 -0.22 -1.53; H -4.69 1.46 -1.07; H -4.47 0.19 0.18; O -1.90 -0.13 -0.36; C 3.22 -1.15 -2.15; H 2.90 -0.18 -2.56; H 3.60 -1.79 -2.95; H 4.04 -0.99 -1.43; C 2.07 -1.82 -1.43; O 1.01 -1.21 -1.28; C 2.29 -3.18 -0.97; H 3.20 -3.68 -1.33; C 1.50 -3.90 -0.14; C 1.78 -5.33 0.20; H 1.98 -5.44 1.28; H 2.63 -5.71 -0.37; H 0.88 -5.93 -0.03; O 0.35 -3.38 0.35; Cl -1.74 -2.78 1.86; B -0.07 -3.23 1.64; Cl 0.86 -3.81 3.02; Cl 0.99 -0.64 1.89"}], "lowest_complexes_found": [{"what": "the products' complex", "enthalpy_over_the_free_reactants_at_298_K_kJ_mol": {"ωB97M-V": -153.6, "PW6B95-D3(BJ)": -145.7, "PBE0-D3(BJ)": -147.3, "r²SCAN-D4": -142.7, "range": "10.9 kJ/mol, 7% of their mean size", "signs": "agree"}, "entropy_at_298_K_J_mol_K": -168.5, "parting": ["Co–O 3.01 Å, order 0.00", "B–Cl 3.80 Å, order 0.03"], "forming": ["Co–Cl 2.22 Å, order 0.77", "B–O 1.47 Å, order 0.97; summed over that group's 2 donor atoms, 1.96"], "other_bonds_between_the_two": ["Co–Cl 2.41 Å, order 0.43"], "charge_on_the_first_reactants_atoms_e": 0.4, "spin_on_them": 2.85}, {"what": "an intermediate with both the old and the new bonds", "enthalpy_over_the_free_reactants_at_298_K_kJ_mol": {"ωB97M-V": -91.9, "PW6B95-D3(BJ)": -84.0, "PBE0-D3(BJ)": -84.4, "r²SCAN-D4": -78.4, "range": "13.5 kJ/mol, 16% of their mean size", "signs": "agree"}, "entropy_at_298_K_J_mol_K": -169.5, "parting": ["Co–O 2.01 Å, order 0.40; summed over that group's 2 donor atoms, 0.55", "B–Cl 1.92 Å, order 0.91"], "forming": ["Co–Cl 2.40 Å, order 0.47", "B–O 1.48 Å, order 0.77"], "charge_on_the_first_reactants_atoms_e": 0.26, "spin_on_them": 2.94}, {"what": "the reactants' complex", "enthalpy_over_the_free_reactants_at_298_K_kJ_mol": {"ωB97M-V": -28.4, "PW6B95-D3(BJ)": -25.3, "PBE0-D3(BJ)": -22.7, "r²SCAN-D4": -24.8, "range": "5.7 kJ/mol, 23% of their mean size", "signs": "agree"}, "entropy_at_298_K_J_mol_K": -149.5, "parting": ["Co–O 1.96 Å, order 0.49; summed over that group's 2 donor atoms, 0.92", "B–Cl 1.75 Å, order 1.27"], "forming": ["Co–Cl 3.20 Å, order 0.06", "B–O 2.59 Å, order 0.07"], "charge_on_the_first_reactants_atoms_e": 0.0, "spin_on_them": 3.0}]}], "rates": {"°C": [100, 200, 300, 400], "log10_rate_constant_cm3_per_molecule_and_s": {"ωB97M-V": [-10.9, -11.7, -12.3, -12.6], "PW6B95-D3(BJ)": [-11.5, -12.2, -12.7, -13.0], "PBE0-D3(BJ)": [-11.8, -12.4, -12.8, -13.1], "r²SCAN-D4": [-11.6, -12.3, -12.7, -13.0], "range": [0.9, 0.7, 0.5, 0.5]}, "ωB97M-V_log10_chance_per_collision": [-1.3, -2.2, -2.8, -3.1], "ωB97M-V_limited_at_300_°C_by": "a saddle", "ωB97M-V_tunnelling_factor_at_the_highest_saddle": [1.0, 1.0, 1.0, 1.0]}, "doubts": ["Some of these results are doubtful; see the notes after them."], "notes_on_the_results": {"doubts": ["Its highest saddle lies below the free reactants in electronic energy, where transition-state theory overstates the rate. No barrier was sought on the way into the complex before it."]}, "run_times": ["search over shapes, conformers and spins, with the learned potential OrbMol-v2 (29 atoms): 114 s on 16 vCPUs (Intel Xeon).", "ωB97X-D3(BJ) relaxations and vibrations, and single points in four functionals, in PySCF (29 atoms): 11,269 s on 16 vCPUs (Intel Xeon).", "search over shapes, conformers and spins, with the learned potential OrbMol-v2, 3 runs (4 to 17 atoms): 11 to 70 s each on 4 vCPUs (AMD EPYC, Intel Xeon).", "ωB97X-D3(BJ) relaxations and vibrations, and single points in four functionals, in PySCF (4 atoms): 66 s on 4 vCPUs (AMD EPYC).", "ωB97X-D3(BJ) relaxations and vibrations, and single points in four functionals, in PySCF, 2 runs (16 to 17 atoms): 1,466 to 5,466 s each on 8 vCPUs (AMD EPYC).", "search for a reaction's path, with the learned potential OrbMol-v2, 2 runs (33 atoms): 1,719 to 2,031 s each on 16 vCPUs (AMD EPYC).", "ωB97X-D3(BJ) saddle search and vibrations, and single points in four functionals, in PySCF, 2 runs (33 atoms): 21,984 to 26,242 s each on 32 vCPUs (AMD EPYC, Intel Xeon).", "ωB97X-D3(BJ) relaxation of a complex, its vibrations, and single points in four functionals, in PySCF, 3 runs (33 atoms): 17,743 to 19,496 s each on 32 vCPUs (AMD EPYC)."]}